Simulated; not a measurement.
{"formula": "IrSbTe", "space_group": "Pca2_1", "property": "Bader charges", "method": {"name": "r²SCAN, with Bader's analysis of the density", "program": "our DFT code", "known_error": "In our tests on over 100 crystals, our DFT code's and VASP's mean charges of an element differed by 0.01 e in the median, and by about 0.3 e at most, in perchlorates, where our DFT code's match a calculation with all the electrons."}, "notes": ["A Bader charge is not an oxidation state: in a salt it's usually smaller, and in an alloy it also counts how the atoms share the space.", "Our own script averages the atoms' charges, and gives any maximum of the density on a bond between two like atoms of a non-metal or metalloid to those atoms.", "The values leave out spin–orbit coupling."], "caution": "The crystal's structure or ground state is in some doubt; see the notes after the results.", "structure": {"cell": {"a": 6.447, "b": 6.456, "c": 6.443}, "sites": [["Ir", "4a", 0.0025, 0.2472, 0], ["Sb", "4a", 0.1284, 0.1204, 0.3706], ["Te", "4a", 0.1236, 0.6271, 0.1224]], "relaxed_in": "r²SCAN", "starting_structure": "a guess, made by putting other elements into another crystal's structure, and relaxing or resizing it with learned potentials"}, "values": {"mean_charges_e": {"Ir": -0.62, "Sb": 0.57, "Te": 0.05}, "mean_basin_volumes_Å3": {"Ir": 21.2, "Sb": 21.4, "Te": 24.4}}, "ground_state": {"method": "r²SCAN", "program": "our DFT code", "energy_above_hull_meV_per_atom": 0, "magnetic_order": "none"}, "notes_on_the_results": {"notes": ["The remaining notes are on the crystal's structure and ground state.", "Without spin–orbit coupling, a narrow gap in r²SCAN of a compound of Sb, Te, Hg or Tl can be too wide as well as too narrow."]}, "run_times": {"this_property": ["Our DFT code, r²SCAN single point with Bader charges (12 atoms, 128 k-points): 63 s on 4 vCPUs (Intel Xeon)."]}}